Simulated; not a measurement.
{"series": "Solutes and the host's own atoms diffusing along the Σ11 (113)[1-10] symmetric tilt boundary of Mo (bcc)", "what_changes": "the moving element", "about": "These values are gathered from the members' own records, and the series may have further members that aren't given here. A pair of members is compared in the methods that have both. The methods disagree on it if two put it in opposite orders, each by more than any stated margin, and it's otherwise too close to tell if one is within that margin. Signs are counted likewise. A percentage is null where the mean size is within the margin. Agreement between methods doesn't show that they're right.", "quantities": [{"quantity": "activation energy in the easiest direction, in eV", "methods_and_checks": [{"for": ["H", "B", "C", "N", "O", "F", "Mg", "Al", "Si", "P", "S", "Cl", "Ti", "Ni", "Cu", "Zn", "Nb", "Mo's own atoms", "Ru", "Sn", "Ta", "W", "Re"], "about": "r²SCAN forms and saddles in the DFT code, from a learned potential's search, with the other methods as single points on those structures, scaled to their own lattices. They're at 0 K, with one defect in a small periodic cell. Each activation energy counts from the lowest state in its own cell, so a boundary that binds the mover can have a higher one than the crystal and still carry more. H, B, C, N and O were made to travel only as interstitials. This sort missed its lab check, of activation energies in metals. Differences between guests in one metal were off by 0.41 eV, or 148% of their measured size. Differences between metals' self-diffusion were off by 0.50 eV, or 54% of their measured size. Most guests' measurements are of the triple product, which includes segregation, and were compared with the route's top over the guest in the perfect crystal. The median of three of our higher-energy boundaries stood for a polycrystal. Each was taken in its easiest direction, though a real polycrystal needs the harder ones too."}, {"for": ["Mn"], "about": "r²SCAN forms and saddles in the DFT code, from a learned potential's search, with the other methods as single points on those structures, scaled to their own lattices. They're at 0 K, with one defect in a small periodic cell. Each activation energy counts from the lowest state in its own cell, so a boundary that binds the mover can have a higher one than the crystal and still carry more. H, B, C, N and O were made to travel only as interstitials. This sort missed its lab check, of activation energies in metals. Differences between guests in one metal were off by 0.41 eV, or 148% of their measured size. Differences between metals' self-diffusion were off by 0.50 eV, or 54% of their measured size. Most guests' measurements are of the triple product, which includes segregation, and were compared with the route's top over the guest in the perfect crystal. The median of three of our higher-energy boundaries stood for a polycrystal. Each was taken in its easiest direction, though a real polycrystal needs the harder ones too."}], "members": [{"member": "H", "r²SCAN": 0.31, "PBEsol": 0.4, "RPBE": 0.3}, {"member": "B", "r²SCAN": 2.06, "PBEsol": 2.06, "RPBE": 1.97}, {"member": "C", "r²SCAN": 1.9, "PBEsol": 2.0, "RPBE": 1.82}, {"member": "N", "r²SCAN": 1.31, "PBEsol": 1.3, "RPBE": 1.16}, {"member": "O", "r²SCAN": 0.66, "PBEsol": 0.65, "RPBE": 0.57}, {"member": "F", "r²SCAN": 0.35, "PBEsol": 0.38, "RPBE": 0.32}, {"member": "Mg", "note": "For Mg as an interstitial, or on a site beside an interstitial Mo atom, at the boundary: its highest hop along [1-10] moves 4 atoms at once, by 10.3 Å in all, in a cell only 10.0 Å wide, so its barrier may depend on that width.", "r²SCAN": 3.05, "PBEsol": 3.08, "RPBE": 2.97}, {"member": "Al", "r²SCAN": 1.95, "PBEsol": 1.87, "RPBE": 1.79}, {"member": "Si", "r²SCAN": 1.9, "PBEsol": 1.85, "RPBE": 1.72}, {"member": "P", "r²SCAN": 1.33, "PBEsol": 1.37, "RPBE": 1.2}, {"member": "S", "r²SCAN": 0.93, "PBEsol": 0.95, "RPBE": 0.91}, {"member": "Cl", "r²SCAN": 0.94, "PBEsol": 0.95, "RPBE": 0.87}, {"member": "Ti", "r²SCAN": 2.68, "PBEsol": 2.62, "RPBE": 2.61}, {"member": "Mn", "r²SCAN": 1.58, "PBEsol": 1.57, "RPBE": 1.48}, {"member": "Ni", "r²SCAN": 1.43, "PBEsol": 1.4, "RPBE": 1.33}, {"member": "Cu", "r²SCAN": 1.47, "PBEsol": 1.43, "RPBE": 1.35}, {"member": "Zn", "r²SCAN": 1.63, "PBEsol": 1.57, "RPBE": 1.5}, {"member": "Nb", "r²SCAN": 3.3, "PBEsol": 3.27, "RPBE": 3.12}, {"member": "Mo's own atoms", "r²SCAN": 2.02, "PBEsol": 2.06, "RPBE": 1.92}, {"member": "Ru", "r²SCAN": 1.77, "PBEsol": 1.76, "RPBE": 1.66}, {"member": "Sn", "note": "For Sn as an interstitial, or on a site beside an interstitial Mo atom, at the boundary: its highest hop along [1-10] moves 4 atoms at once, by 8.3 Å in all, in a cell only 10.0 Å wide, so its barrier may depend on that width.", "r²SCAN": 2.95, "PBEsol": 2.99, "RPBE": 2.78}, {"member": "Ta", "r²SCAN": 3.4, "PBEsol": 3.4, "RPBE": 3.25}, {"member": "W", "r²SCAN": 2.34, "PBEsol": 2.36, "RPBE": 2.21}, {"member": "Re", "r²SCAN": 2.1, "PBEsol": 2.09, "RPBE": 2.0}], "agreement": {"margin": 0.05, "PBEsol against r²SCAN": {"on_each_member's_sign": {"agree": 24, "disagree": 0}, "on_each_pair's_order": {"agree": 264, "disagree": 0, "too_close_to_tell": 12}, "mean_difference": 0.000833, "mean_absolute_difference_as_percent_of_the_mean_size": 1.9, "mean_absolute_difference_in_changes_between_members_as_percent_of_their_mean_size": 5.1}, "RPBE against r²SCAN": {"on_each_member's_sign": {"agree": 24, "disagree": 0}, "on_each_pair's_order": {"agree": 266, "disagree": 0, "too_close_to_tell": 10}, "mean_difference": -0.106, "mean_absolute_difference_as_percent_of_the_mean_size": 5.9, "mean_absolute_difference_in_changes_between_members_as_percent_of_their_mean_size": 5.5}}}, {"quantity": "segregation energy of the lowest state, in eV (negative where it's bound)", "methods_and_checks": [{"for": ["H", "B", "C", "N", "O", "F", "Mg", "Al", "Si", "P", "S", "Cl", "Ti", "Ni", "Cu", "Zn", "Nb", "Ru", "Sn", "Ta", "W", "Re"], "about": "r²SCAN forms and saddles in the DFT code, from a learned potential's search, with the other methods as single points on those structures, scaled to their own lattices. They're at 0 K, with one defect in a small periodic cell. Each activation energy counts from the lowest state in its own cell, so a boundary that binds the mover can have a higher one than the crystal and still carry more. H, B, C, N and O were made to travel only as interstitials. This sort missed its lab check, of activation energies in metals. Differences between guests in one metal were off by 0.41 eV, or 148% of their measured size. Differences between metals' self-diffusion were off by 0.50 eV, or 54% of their measured size. Most guests' measurements are of the triple product, which includes segregation, and were compared with the route's top over the guest in the perfect crystal. The median of three of our higher-energy boundaries stood for a polycrystal. Each was taken in its easiest direction, though a real polycrystal needs the harder ones too."}, {"for": ["Mn"], "about": "r²SCAN forms and saddles in the DFT code, from a learned potential's search, with the other methods as single points on those structures, scaled to their own lattices. They're at 0 K, with one defect in a small periodic cell. Each activation energy counts from the lowest state in its own cell, so a boundary that binds the mover can have a higher one than the crystal and still carry more. H, B, C, N and O were made to travel only as interstitials. This sort missed its lab check, of activation energies in metals. Differences between guests in one metal were off by 0.41 eV, or 148% of their measured size. Differences between metals' self-diffusion were off by 0.50 eV, or 54% of their measured size. Most guests' measurements are of the triple product, which includes segregation, and were compared with the route's top over the guest in the perfect crystal. The median of three of our higher-energy boundaries stood for a polycrystal. Each was taken in its easiest direction, though a real polycrystal needs the harder ones too."}], "members": [{"member": "H", "r²SCAN": -0.92, "PBEsol": -1.0, "RPBE": -0.86}, {"member": "B", "r²SCAN": -3.75, "PBEsol": -3.74, "RPBE": -3.46}, {"member": "C", "r²SCAN": -3.07, "PBEsol": -3.05, "RPBE": -2.78}, {"member": "N", "r²SCAN": -2.53, "PBEsol": -2.5, "RPBE": -2.27}, {"member": "O", "note": "For O as an interstitial, in the perfect crystal: its path is nearly flat, and in r²SCAN, PBEsol and RPBE the point that the search took for its top lies under its lowest form, so the energies count from that point, and the barrier is the size of their difference.", "r²SCAN": -2.5, "PBEsol": -2.4, "RPBE": -2.26}, {"member": "F", "r²SCAN": -2.74, "PBEsol": -2.6, "RPBE": -2.47}, {"member": "Mg", "note": "For Mg as an interstitial, or on a site beside an interstitial Mo atom, at the boundary: its highest hop along [1-10] moves 4 atoms at once, by 10.3 Å in all, in a cell only 10.0 Å wide, so its barrier may depend on that width.", "r²SCAN": -1.16, "PBEsol": -1.1, "RPBE": -1.11}, {"member": "Al", "r²SCAN": -0.47, "PBEsol": -0.34, "RPBE": -0.38}, {"member": "Si", "r²SCAN": -1.39, "PBEsol": -1.24, "RPBE": -1.26}, {"member": "P", "r²SCAN": -2.22, "PBEsol": -2.04, "RPBE": -2.02}, {"member": "S", "r²SCAN": -2.78, "PBEsol": -2.46, "RPBE": -2.46}, {"member": "Cl", "r²SCAN": -2.59, "PBEsol": -2.27, "RPBE": -2.2}, {"member": "Ti", "r²SCAN": -0.27, "PBEsol": -0.2, "RPBE": -0.27}, {"member": "Mn", "r²SCAN": -0.68, "PBEsol": -1.16, "RPBE": -0.88}, {"member": "Ni", "r²SCAN": -1.53, "PBEsol": -1.39, "RPBE": -1.29}, {"member": "Cu", "r²SCAN": -1.09, "PBEsol": -0.95, "RPBE": -0.87}, {"member": "Zn", "r²SCAN": -0.72, "PBEsol": -0.58, "RPBE": -0.54}, {"member": "Nb", "r²SCAN": -0.57, "PBEsol": -0.52, "RPBE": -0.5}, {"member": "Ru", "r²SCAN": -1.11, "PBEsol": -1.01, "RPBE": -1.0}, {"member": "Sn", "note": "For Sn as an interstitial, or on a site beside an interstitial Mo atom, at the boundary: its highest hop along [1-10] moves 4 atoms at once, by 8.3 Å in all, in a cell only 10.0 Å wide, so its barrier may depend on that width.", "r²SCAN": -1.28, "PBEsol": -1.26, "RPBE": -1.26}, {"member": "Ta", "r²SCAN": -0.42, "PBEsol": -0.42, "RPBE": -0.4}, {"member": "W", "r²SCAN": 0.01, "PBEsol": 0.01, "RPBE": 0.01}, {"member": "Re", "r²SCAN": -0.47, "PBEsol": -0.43, "RPBE": -0.45}], "agreement": {"margin": 0.05, "PBEsol against r²SCAN": {"on_each_member's_sign": {"agree": 22, "disagree": 0, "too_close_to_tell": 1}, "on_each_pair's_order": {"agree": 235, "disagree": 6, "too_close_to_tell": 12}, "mean_difference": 0.0696, "mean_absolute_difference_as_percent_of_the_mean_size": 7.9, "mean_absolute_difference_in_changes_between_members_as_percent_of_their_mean_size": 12.2}, "RPBE against r²SCAN": {"on_each_member's_sign": {"agree": 22, "disagree": 0, "too_close_to_tell": 1}, "on_each_pair's_order": {"agree": 235, "disagree": 2, "too_close_to_tell": 16}, "mean_difference": 0.142, "mean_absolute_difference_as_percent_of_the_mean_size": 10.7, "mean_absolute_difference_in_changes_between_members_as_percent_of_their_mean_size": 13.1}}}, {"quantity": "activation energy in the easiest direction less the perfect crystal's, in eV", "methods_and_checks": [{"for": ["H", "B", "C", "N", "O", "F", "Mg", "Al", "Si", "P", "S", "Cl", "Ti", "Ni", "Cu", "Zn", "Nb", "Mo's own atoms", "Ru", "Sn", "Ta", "W", "Re"], "about": "r²SCAN forms and saddles in the DFT code, from a learned potential's search, with the other methods as single points on those structures, scaled to their own lattices. They're at 0 K, with one defect in a small periodic cell. Each activation energy counts from the lowest state in its own cell, so a boundary that binds the mover can have a higher one than the crystal and still carry more. H, B, C, N and O were made to travel only as interstitials. This sort missed its lab check, of activation energies in metals. Differences between guests in one metal were off by 0.41 eV, or 148% of their measured size. Differences between metals' self-diffusion were off by 0.50 eV, or 54% of their measured size. Most guests' measurements are of the triple product, which includes segregation, and were compared with the route's top over the guest in the perfect crystal. The median of three of our higher-energy boundaries stood for a polycrystal. Each was taken in its easiest direction, though a real polycrystal needs the harder ones too."}, {"for": ["Mn"], "about": "r²SCAN forms and saddles in the DFT code, from a learned potential's search, with the other methods as single points on those structures, scaled to their own lattices. They're at 0 K, with one defect in a small periodic cell. Each activation energy counts from the lowest state in its own cell, so a boundary that binds the mover can have a higher one than the crystal and still carry more. H, B, C, N and O were made to travel only as interstitials. This sort missed its lab check, of activation energies in metals. Differences between guests in one metal were off by 0.41 eV, or 148% of their measured size. Differences between metals' self-diffusion were off by 0.50 eV, or 54% of their measured size. Most guests' measurements are of the triple product, which includes segregation, and were compared with the route's top over the guest in the perfect crystal. The median of three of our higher-energy boundaries stood for a polycrystal. Each was taken in its easiest direction, though a real polycrystal needs the harder ones too."}], "members": [{"member": "H", "r²SCAN": 0.14, "PBEsol": 0.24, "RPBE": 0.14}, {"member": "B", "r²SCAN": 0.78, "PBEsol": 0.82, "RPBE": 0.77}, {"member": "C", "r²SCAN": 0.58, "PBEsol": 0.66, "RPBE": 0.58}, {"member": "N", "r²SCAN": 0.52, "PBEsol": 0.51, "RPBE": 0.47}, {"member": "O", "note": "For O as an interstitial, in the perfect crystal: its path is nearly flat, and in r²SCAN, PBEsol and RPBE the point that the search took for its top lies under its lowest form, so the energies count from that point, and the barrier is the size of their difference.", "r²SCAN": 0.64, "PBEsol": 0.58, "RPBE": 0.47}, {"member": "F", "r²SCAN": -0.22, "PBEsol": -0.27, "RPBE": -0.39}, {"member": "Mg", "note": "For Mg as an interstitial, or on a site beside an interstitial Mo atom, at the boundary: its highest hop along [1-10] moves 4 atoms at once, by 10.3 Å in all, in a cell only 10.0 Å wide, so its barrier may depend on that width.", "r²SCAN": -1.26, "PBEsol": -1.07, "RPBE": -0.89}, {"member": "Al", "r²SCAN": -2.5, "PBEsol": -2.4, "RPBE": -2.19}, {"member": "Si", "r²SCAN": -2.34, "PBEsol": -2.22, "RPBE": -2.06}, {"member": "P", "r²SCAN": -2.71, "PBEsol": -2.53, "RPBE": -2.42}, {"member": "S", "r²SCAN": -1.96, "PBEsol": -2.17, "RPBE": -1.84}, {"member": "Cl", "r²SCAN": -2.13, "PBEsol": -2.22, "RPBE": -2.12}, {"member": "Ti", "r²SCAN": -1.88, "PBEsol": -1.76, "RPBE": -1.48}, {"member": "Mn", "r²SCAN": -2.78, "PBEsol": -2.45, "RPBE": -2.34}, {"member": "Ni", "r²SCAN": -2.62, "PBEsol": -2.47, "RPBE": -2.3}, {"member": "Cu", "r²SCAN": -2.77, "PBEsol": -2.63, "RPBE": -2.45}, {"member": "Zn", "r²SCAN": -2.72, "PBEsol": -2.61, "RPBE": -2.42}, {"member": "Nb", "r²SCAN": -1.14, "PBEsol": -0.99, "RPBE": -0.87}, {"member": "Mo's own atoms", "r²SCAN": -2.39, "PBEsol": -2.16, "RPBE": -2.03}, {"member": "Ru", "r²SCAN": -2.16, "PBEsol": -2.0, "RPBE": -1.83}, {"member": "Sn", "note": "For Sn as an interstitial, or on a site beside an interstitial Mo atom, at the boundary: its highest hop along [1-10] moves 4 atoms at once, by 8.3 Å in all, in a cell only 10.0 Å wide, so its barrier may depend on that width.", "r²SCAN": -1.21, "PBEsol": -1.0, "RPBE": -0.93}, {"member": "Ta", "r²SCAN": -1.08, "PBEsol": -0.89, "RPBE": -0.77}, {"member": "W", "r²SCAN": -2.38, "PBEsol": -2.11, "RPBE": -2.0}, {"member": "Re", "r²SCAN": -2.47, "PBEsol": -2.22, "RPBE": -2.05}], "agreement": {"margin": 0.05, "PBEsol against r²SCAN": {"on_each_member's_sign": {"agree": 24, "disagree": 0}, "on_each_pair's_order": {"agree": 250, "disagree": 7, "too_close_to_tell": 19}, "mean_difference": 0.112, "mean_absolute_difference_as_percent_of_the_mean_size": 8.6, "mean_absolute_difference_in_changes_between_members_as_percent_of_their_mean_size": 10.1}, "RPBE against r²SCAN": {"on_each_member's_sign": {"agree": 24, "disagree": 0}, "on_each_pair's_order": {"agree": 252, "disagree": 7, "too_close_to_tell": 17}, "mean_difference": 0.213, "mean_absolute_difference_as_percent_of_the_mean_size": 14.3, "mean_absolute_difference_in_changes_between_members_as_percent_of_their_mean_size": 15.1}}}, {"quantity": "activation energy of that mover's dilute flux in the easiest direction less the perfect crystal's, in eV (with the segregation energy counted)", "methods_and_checks": [{"for": ["H", "B", "C", "N", "O", "F", "Mg", "Al", "Si", "P", "S", "Cl", "Ti", "Ni", "Cu", "Zn", "Nb", "Ru", "Sn", "Ta", "W", "Re"], "about": "r²SCAN forms and saddles in the DFT code, from a learned potential's search, with the other methods as single points on those structures, scaled to their own lattices. They're at 0 K, with one defect in a small periodic cell. Each activation energy counts from the lowest state in its own cell, so a boundary that binds the mover can have a higher one than the crystal and still carry more. H, B, C, N and O were made to travel only as interstitials. This sort missed its lab check, of activation energies in metals. Differences between guests in one metal were off by 0.41 eV, or 148% of their measured size. Differences between metals' self-diffusion were off by 0.50 eV, or 54% of their measured size. Most guests' measurements are of the triple product, which includes segregation, and were compared with the route's top over the guest in the perfect crystal. The median of three of our higher-energy boundaries stood for a polycrystal. Each was taken in its easiest direction, though a real polycrystal needs the harder ones too."}, {"for": ["Mn"], "about": "r²SCAN forms and saddles in the DFT code, from a learned potential's search, with the other methods as single points on those structures, scaled to their own lattices. They're at 0 K, with one defect in a small periodic cell. Each activation energy counts from the lowest state in its own cell, so a boundary that binds the mover can have a higher one than the crystal and still carry more. H, B, C, N and O were made to travel only as interstitials. This sort missed its lab check, of activation energies in metals. Differences between guests in one metal were off by 0.41 eV, or 148% of their measured size. Differences between metals' self-diffusion were off by 0.50 eV, or 54% of their measured size. Most guests' measurements are of the triple product, which includes segregation, and were compared with the route's top over the guest in the perfect crystal. The median of three of our higher-energy boundaries stood for a polycrystal. Each was taken in its easiest direction, though a real polycrystal needs the harder ones too."}], "members": [{"member": "H", "r²SCAN": -0.78, "PBEsol": -0.76, "RPBE": -0.73}, {"member": "B", "r²SCAN": -2.97, "PBEsol": -2.91, "RPBE": -2.68}, {"member": "C", "r²SCAN": -2.49, "PBEsol": -2.39, "RPBE": -2.2}, {"member": "N", "r²SCAN": -2.01, "PBEsol": -1.98, "RPBE": -1.79}, {"member": "O", "note": "For O as an interstitial, in the perfect crystal: its path is nearly flat, and in r²SCAN, PBEsol and RPBE the point that the search took for its top lies under its lowest form, so the energies count from that point, and the barrier is the size of their difference.", "r²SCAN": -1.86, "PBEsol": -1.82, "RPBE": -1.79}, {"member": "F", "r²SCAN": -2.96, "PBEsol": -2.88, "RPBE": -2.86}, {"member": "Mg", "note": "For Mg as an interstitial, or on a site beside an interstitial Mo atom, at the boundary: its highest hop along [1-10] moves 4 atoms at once, by 10.3 Å in all, in a cell only 10.0 Å wide, so its barrier may depend on that width.", "r²SCAN": -2.42, "PBEsol": -2.17, "RPBE": -2.0}, {"member": "Al", "r²SCAN": -2.97, "PBEsol": -2.74, "RPBE": -2.57}, {"member": "Si", "r²SCAN": -3.73, "PBEsol": -3.46, "RPBE": -3.32}, {"member": "P", "r²SCAN": -4.93, "PBEsol": -4.57, "RPBE": -4.44}, {"member": "S", "r²SCAN": -4.74, "PBEsol": -4.63, "RPBE": -4.3}, {"member": "Cl", "r²SCAN": -4.72, "PBEsol": -4.49, "RPBE": -4.33}, {"member": "Ti", "r²SCAN": -2.16, "PBEsol": -1.97, "RPBE": -1.75}, {"member": "Mn", "r²SCAN": -3.46, "PBEsol": -3.62, "RPBE": -3.23}, {"member": "Ni", "r²SCAN": -4.15, "PBEsol": -3.86, "RPBE": -3.59}, {"member": "Cu", "r²SCAN": -3.85, "PBEsol": -3.57, "RPBE": -3.33}, {"member": "Zn", "r²SCAN": -3.44, "PBEsol": -3.18, "RPBE": -2.95}, {"member": "Nb", "r²SCAN": -1.71, "PBEsol": -1.51, "RPBE": -1.37}, {"member": "Ru", "r²SCAN": -3.27, "PBEsol": -3.0, "RPBE": -2.83}, {"member": "Sn", "note": "For Sn as an interstitial, or on a site beside an interstitial Mo atom, at the boundary: its highest hop along [1-10] moves 4 atoms at once, by 8.3 Å in all, in a cell only 10.0 Å wide, so its barrier may depend on that width.", "r²SCAN": -2.49, "PBEsol": -2.26, "RPBE": -2.19}, {"member": "Ta", "r²SCAN": -1.5, "PBEsol": -1.31, "RPBE": -1.17}, {"member": "W", "r²SCAN": -2.36, "PBEsol": -2.09, "RPBE": -1.99}, {"member": "Re", "r²SCAN": -2.94, "PBEsol": -2.66, "RPBE": -2.49}], "agreement": {"margin": 0.05, "PBEsol against r²SCAN": {"on_each_member's_sign": {"agree": 23, "disagree": 0}, "on_each_pair's_order": {"agree": 240, "disagree": 2, "too_close_to_tell": 11}, "mean_difference": 0.177, "mean_absolute_difference_as_percent_of_the_mean_size": 6.5, "mean_absolute_difference_in_changes_between_members_as_percent_of_their_mean_size": 10.7}, "RPBE against r²SCAN": {"on_each_member's_sign": {"agree": 23, "disagree": 0}, "on_each_pair's_order": {"agree": 238, "disagree": 0, "too_close_to_tell": 15}, "mean_difference": 0.348, "mean_absolute_difference_as_percent_of_the_mean_size": 11.8, "mean_absolute_difference_in_changes_between_members_as_percent_of_their_mean_size": 12.5}}}]}